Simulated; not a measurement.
{"material": "P6₃/mmc PdTe(10-10) on Amm2 BaTiO₃(010)", "family": "metals on semiconductors and insulators", "design": {"substrate": "BaTiO3 Amm2", "film": "PdTe", "fit": 1}, "method": "One abrupt interface between two stoichiometric slabs in vacuum, at 0 K, with the film strained to the substrate. Indices are on the axes of each space group's standard setting. Each crystal was relaxed beforehand in r²SCAN+rVV10 in VASP. The learned potential PET-MAD ranked its faces and endings, and with D3 chose the arrangement, and but for magnetic metals and some other magnets set the film's thinning and inner displacements and each slab's far face, which DFT holds as they are. r²SCAN+rVV10 in our DFT code (PAW, 480 eV, dipole correction) relaxed up to 6 Å on each side of the interface, and the same atoms of each slab alone, for up to three pairs of endings. The values are those of the pair with the highest work of separation less the cost of its two cuts, which is the potential's less what the bare slabs gain in DFT. Band edges are those of the unstrained bulk crystals in HSE06, plus any spin–orbit shift from r²SCAN in VASP, lined up by the atoms' potentials in each slab's middle, and followed to the interface along any field there.", "check_against_measurements": {"summary": "The barriers were compared with published measurements on 249 pairs, whatever face was measured and with a pair's two barriers related by its measured gap, and were 0.45 eV off for electrons and 0.53 for holes (root mean square), with the largest misses on wide gaps. Their differences between two substrates under one metal beat predicting none, though for electrons only narrowly without the gaps of over 5 eV, but those between two metals on one substrate didn't: they were 0.44 eV off against 0.38, though 70% of those measured at 0.2 eV or more had the right sign. The works were compared with those of 62 pairs, mostly from liquid drops on ceramics or glass and then raised by 28% (the median by which the solid metals' calculated surface energies exceed their liquids' measured surface tensions), and were 0.76 J/m² too high on average, most of all on nitrides, SiC and diamond, and their differences were worse than predicting none (1.04 against 0.54 J/m²). The dipole is unchecked. Where two metals' barriers were calculated to differ by 0.65 eV or more, the measured difference was typically a third of that, so a ranking of metals is the calculation's, and may not hold in real contacts. The 25 electron barriers that were calculated at 0.6 eV or less, with 1.5 eV or more for holes, were 0.5 eV too low on average. About a fifth of the library was added after this comparison: most of its magnets, ordered alloys and semimetals, every crystal of over 24 atoms, and those with Pr, Nd or a noble gas. Eleven electron barriers with those metals, seven of them Cr's, were then 0.77 eV off, or 0.43 without Cr on BN, which was 2.2 eV too low. Three more were stopped unfinished.", "properties": {"electron barrier": {"bar": "missed, with an error in a change of substrate of 0.63 eV, against a bar of 0.40 and 1.31 for predicting no change", "least_change_taken_as_resolved": "0.65 eV"}, "hole barrier": {"bar": "missed, with an error in a change of substrate of 0.80 eV, against a bar of 0.40 and 1.71 for predicting no change", "least_change_taken_as_resolved": "0.8 eV"}}, "failed": {"a barrier's change between two metals on one substrate": "an error of 0.44 eV, against a bar of 0.40 and 0.38 for predicting no change", "work of separation": "an error in a change of 1.04 J/m², against a bar of 0.45 and 0.54 for predicting no change"}}, "known_limit": "Against measurements of liquid metals on crystals with a gap, this method's works of separation did worse than predicting no change. They are those of ideal, clean faces, and can be many times the measured ones, above all on diamond, SiC and nitrides.", "warnings": ["Nothing tests how far the two crystals would react in time, or whether this interface could be grown. Other faces, endings or oxygen contents can give very different values."], "caution": "Some of these results are doubtful; see the notes after them.", "substrate": {"formula": "BaTiO3", "space_group": "Amm2", "lattice_lengths_A": [3.972, 5.668, 5.683], "face": "(010)", "cells_in_the_ending": 1, "outer_planes_before_relaxing": "O, BaTiO at 1.4 Å, O₂ at 2.8 Å (the cut goes through a plane of O₂, and leaves it partly filled, with O)", "on_the_relaxed_bare_face": "each element's outermost atom lies at a depth of 0.0 Å for O, 1.1 Å for Ba and 1.2 Å for Ti", "hse06_gap_eV": 3.52, "r2scan_rvv10_gap_without_spin_orbit_coupling_eV": 2.44, "spin_orbit_coupling_included": true, "bare_ionisation_energy_eV": 6.99, "bare_electron_affinity_eV": 3.48}, "film": {"formula": "PdTe", "space_group": "P6_3/mmc", "lattice_lengths_A": [4.17, 4.17, 5.708], "face": "(10-10)", "cells_in_the_ending": 1, "outer_planes_before_relaxing": "Te, Pd₂ at 1.2 Å, Te at 2.4 Å", "on_the_relaxed_bare_face": "each element's outermost atom lies at a depth of 0.0 Å for Te and 1.3 Å for Pd", "note": "The lattice lengths are the unstrained crystal's, and the bare levels the strained film's.", "bare_work_function_eV": 4.99}, "fit": "1 cell of PdTe(10-10) on 1 of BaTiO₃(010), with [1-210] along [100], in 22.6 Å² and 51 atoms; the film is strained by −0.4% and −4.8% in the plane and +4.0% along its normal", "values": {"electron_barrier_eV": 1.93, "hole_barrier_eV": 1.59, "work_of_separation_J_per_m2": 0.55, "shortest_distance_across_A": 3.07, "interface_dipole_eV": -0.41}, "standard_errors": {}, "definitions": {"electron_barrier_eV": "The substrate's conduction edge less the Fermi level.", "hole_barrier_eV": "The Fermi level less the substrate's valence edge.", "work_of_separation_J_per_m2": "The energy to part the interface into two relaxed slabs, with the film still strained.", "shortest_distance_across_A": "The shortest distance between an atom of the substrate and one of the film.", "interface_dipole_eV": "How far joining raises the film's levels against the substrate's, from where a common vacuum level puts them."}, "search": ["the learned potential PET-MAD, with D3's dispersion, relaxed 32 placings, and has a work of separation of 0.62 J/m² for this one", "BaTiO₃ ends, before relaxing and in one cell of its face, in O, BaTiO at 1.4 Å, O₂ at 2.8 Å (the cut goes through a plane of O₂, and leaves it partly filled, with O)", "PdTe ends, before relaxing and in one cell of its face, in Te, Pd₂ at 1.2 Å, Te at 2.4 Å"], "other_endings": [], "bonding": "shortest distance across 3.07 Å (Te–O, the film's atom first); contacts within 1.17 times their covalent radii and 0.7 Å of both atoms' shortest: Te–Ti 4.4 per nm² at 3.22 Å, Pd–Ba 4.4 per nm² at 4.02 Å", "structure": {"cell_A": [[3.972, 0.0, 0.0], [0.0, 5.683, 0.0], [0.0, 0.0, 48.0]], "symbols": "O Ba Ti O O O Ba Ti O O O Ba Ti O O O Ba Ti O O O Ba Ti O O O Ba Ti O O O Ba Ti O O Te Pd Pd Te Te Pd Pd Te Te Pd Pd Te Te Pd Pd Te", "substrate_atoms": 35, "positions_from_the_learned_potential_A": [[1.98, 1.42, 6.64], [0.0, 0.01, 7.7], [2.0, 2.63, 7.89], [3.97, 3.01, 7.8], [1.99, 1.51, 9.31], [1.98, 4.43, 9.19], [0.0, 2.85, 10.69], [1.99, 5.6, 10.63], [3.97, 0.06, 10.64], [1.99, 4.35, 12.05], [1.99, 1.51, 12.1], [0.0, 0.01, 13.49], [1.99, 2.78, 13.49], [0.0, 2.92, 13.49], [1.99, 1.51, 14.88], [1.99, 4.35, 14.93], [0.0, 2.85, 16.32], [1.99, 5.62, 16.32], [0.0, 0.08, 16.32], [1.99, 4.35, 17.72], [1.99, 1.51, 17.76], [0.0, 0.01, 19.16], [1.99, 2.78, 19.16], [0.0, 2.92, 19.16], [1.98, 1.52, 20.51], [1.98, 4.35, 20.62], [0.01, 2.85, 21.97], [2.02, 5.6, 22.03], [3.95, 0.07, 22.0], [1.99, 4.42, 23.45], [1.98, 1.52, 23.32], [3.97, 5.65, 24.97], [1.98, 2.61, 24.78], [0.0, 2.95, 24.8], [1.99, 1.36, 25.99], [0.0, 1.17, 41.36], [1.99, 2.56, 40.07], [1.99, 5.46, 40.07], [3.97, 4.01, 38.94], [1.98, 1.18, 37.61], [3.96, 2.61, 36.37], [3.96, 5.43, 36.37], [1.98, 4.02, 35.09], [3.96, 1.18, 33.9], [1.98, 2.59, 32.62], [1.98, 5.44, 32.61], [3.96, 4.0, 31.39], [1.98, 1.13, 30.04], [0.0, 2.56, 28.91], [0.0, 5.39, 28.87], [1.99, 3.98, 27.68]], "relaxed_positions_A": [[1.98, 1.42, 6.64], [0.0, 0.01, 7.7], [2.0, 2.63, 7.89], [3.97, 3.01, 7.8], [1.99, 1.51, 9.31], [1.98, 4.43, 9.19], [0.0, 2.85, 10.69], [1.99, 5.6, 10.63], [3.97, 0.06, 10.64], [1.99, 4.35, 12.05], [1.99, 1.51, 12.1], [0.0, 0.01, 13.49], [1.99, 2.78, 13.49], [0.0, 2.92, 13.49], [1.99, 1.51, 14.88], [1.99, 4.35, 14.93], [0.0, 2.85, 16.32], [1.99, 5.62, 16.32], [0.0, 0.08, 16.32], [1.99, 4.35, 17.72], [1.99, 1.51, 17.76], [0.0, 0.01, 19.16], [1.99, 2.78, 19.16], [0.0, 2.92, 19.16], [1.98, 1.52, 20.54], [1.98, 4.35, 20.63], [0.01, 2.86, 21.97], [2.03, 5.61, 22.02], [3.95, 0.08, 22.02], [1.98, 4.44, 23.46], [1.98, 1.53, 23.35], [3.97, 5.71, 24.92], [1.99, 2.66, 24.77], [-0.0, 3.0, 24.81], [1.98, 1.43, 26.02], [0.01, 1.13, 41.34], [1.99, 2.52, 40.05], [1.99, 5.42, 40.05], [3.97, 3.97, 38.92], [1.98, 1.14, 37.59], [3.97, 2.57, 36.35], [3.97, 5.39, 36.35], [1.98, 3.98, 35.07], [3.97, 1.14, 33.88], [1.98, 2.56, 32.6], [1.98, 5.42, 32.61], [3.97, 3.99, 31.4], [1.98, 1.16, 30.04], [-0.0, 2.58, 28.92], [-0.0, 5.42, 28.93], [1.98, 4.01, 27.7]], "largest_force_eV_per_A": 0.02}, "notes_on_the_results": {"warnings": ["BaTiO₃'s bare levels, and so the dipole, are those of its partly filled plane, and may be far from a real surface's. So may the line-up, where the crystals hardly bond."]}, "run_times": ["structure search with the learned potential PET-MAD and D3 (51 atoms): 89 s on 16 vCPUs (AMD EPYC).", "r²SCAN+rVV10 potentials and edges of a bulk crystal in our DFT code (5 atoms): 17 s on 16 vCPUs (Intel Xeon).", "HSE06 band edges of a bulk crystal in our DFT code (5 atoms): 19 s on 16 vCPUs (Intel Xeon).", "r²SCAN+rVV10 relaxation of a slab in our DFT code, 3 runs (16 to 51 atoms): 37 to 398 s each on 16 vCPUs (AMD EPYC, Intel Xeon).", "r²SCAN+rVV10 single point of a slab in our DFT code, 3 runs (16 to 51 atoms): 10 to 111 s each on 16 vCPUs (AMD EPYC, Intel Xeon)."]}